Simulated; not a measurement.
{"what": "Binding of NH₃, to give Au(I) with 3 × ammonia, at a net charge of +1", "ligand": {"name": "ammonia", "as_a_neutral_molecule": "NH₃", "SMILES_without_its_movable_protons,_and_with_its_donors_numbered": "[NH3:1]"}, "about": "An equilibrium in water at 25 °C and infinite dilution, of the sort that decides what wet etches, cleans and polishes dissolve and keep in solution. A complex here has one central atom, and is given in its lowest form found, with whatever number of bound waters that has. Ions and ligands are crossed to fill series, so many of these species would really precipitate, polymerise or react further, or form too slowly to be seen, and none of that is considered.", "series": ["Binding of NH₃, to give M(I) with 3 × ammonia, at a net charge of +1", "Binding of L, with a charge of 0, to give Au(I) with 3 × L, at a net charge of +1", "Binding of NH₃, to give Au(I) with n × ammonia, at a net charge of +1"], "method": "The learned potential OrbMol-v2, with a cheap continuum and corrections from DFT, searched the number of bound waters, the donors, the protons' places, the shape and the conformation. The lowest forms were then relaxed in B3LYP-D4 by PySCF, in C-PCM water with SMD's radii, with def2-SVP on H to F, def2-TZVP on heavier atoms (less the main groups' f functions), and diffuse functions on N, chalcogens and halogens.", "no_result": "No stable form of Au(I) with 3 × ammonia, at a net charge of +1, was found. As DFT relaxed it: in 4 attempts, a ligand came off the centre. That doesn't show that there is none.", "run_times": ["a search by a learned potential (OrbMol-v2, with a cheap continuum), with single points by B3LYP-D4 in C-PCM water in PySCF, 4 runs (3 to 13 atoms): 18 to 110 s each on 8 vCPUs (AMD EPYC, Intel Xeon).", "relaxation of the likeliest forms by B3LYP-D4 in C-PCM water, in PySCF, 6 runs (3 to 13 atoms): 17 to 86 s each on 4 vCPUs (AMD EPYC, Intel Xeon).", "a search by a learned potential (OrbMol-v2, with a cheap continuum), with single points and forces by B3LYP-D4 in C-PCM water in PySCF, 2 runs (12 to 13 atoms): 67 to 94 s each on 8 vCPUs (Intel Xeon).", "vibrations by B3LYP-D4 in C-PCM water, in PySCF, 3 runs (3 to 9 atoms): 5 to 133 s each on 4 vCPUs (AMD EPYC).", "def2-TZVPD single points in PySCF, in four functionals in SMD water, and in ωB97M-V also in C-PCM and a vacuum, 3 runs (3 to 9 atoms): 11 to 110 s each on 4 vCPUs (AMD EPYC).", "a search for forms with more bound waters by a learned potential (OrbMol-v2, with a cheap continuum), with single points by B3LYP-D4 in C-PCM water in PySCF (12 atoms): 20 s on 8 vCPUs (AMD EPYC).", "a search of outer waters by a learned potential (OrbMol-v2, with a cheap continuum), 4 runs (40 to 45 atoms): 500 to 576 s each on 32 vCPUs (AMD EPYC).", "relaxation with outer waters by B3LYP-D4 in C-PCM water, in PySCF, 4 runs (40 to 45 atoms): 252 to 827 s each on 16 vCPUs (AMD EPYC).", "vibrations with outer waters by B3LYP-D4 in C-PCM water, in PySCF, 4 runs (40 to 45 atoms): 763 to 1,531 s each on 32 vCPUs (AMD EPYC).", "def2-TZVPD single points in PySCF, in three functionals in SMD water (45 atoms): 509 s on 16 vCPUs (AMD EPYC).", "def2-TZVPD single points in PySCF, in three functionals in SMD water, 3 runs (40 atoms): 663 to 699 s each on 8 vCPUs (AMD EPYC)."]}